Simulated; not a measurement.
{"material": "P6₃mc BeO(0001)A on Pnma LaCrO₃(110)", "family": "junctions of semiconductors and insulators", "design": {"substrate": "LaCrO3", "film": "BeO", "fit": 1}, "method": "One abrupt interface between two stoichiometric slabs in vacuum, at 0 K, with the film strained to the substrate. Indices are on the axes of each space group's standard setting. Each crystal was relaxed beforehand in r²SCAN+rVV10 in VASP. The learned potential PET-MAD ranked its faces and endings, and with D3 chose the arrangement, and but for magnetic metals and some other magnets set the film's thinning and inner displacements and each slab's far face, which DFT holds as they are. r²SCAN+rVV10 in our DFT code (PAW, 480 eV, dipole correction) relaxed up to 6 Å on each side of the interface, and the same atoms of each slab alone, for up to three pairs of endings. The values are those of the pair with the highest work of separation less the cost of its two cuts, which is the potential's less what the bare slabs gain in DFT. Band edges are those of the unstrained bulk crystals in HSE06, plus any spin–orbit shift from r²SCAN in VASP, lined up by the atoms' potentials in each slab's middle, and followed to the interface along any field there.", "check_against_measurements": {"summary": "The valence offsets were compared with published measurements on 103 pairs, whatever face was measured, and the conduction offsets on 40, many of them derived from measured gaps. They were 0.91 and 0.93 eV off (root mean square). Half of the valence offsets were within 0.38 eV, but 19 missed by over 1 eV, and the worst by 3.9 eV. Sorted afterwards, those with a face that is said to be made neutral by a partly filled plane, or with a warning of a field, did no better than predicting no change, and those with a gap of over 6 eV were about 1.2 eV off. The work and the dipole are unchecked. About a fifth of the library was added after this comparison: most of its magnets, ordered alloys and semimetals, every crystal of over 24 atoms, and those with Pr, Nd or a noble gas.", "properties": {"valence offset": {"bar": "missed, with a mean error in a change of 0.92 eV, against a bar of 0.35 and 1.76 for predicting no change", "least_change_taken_as_resolved": "0.95 eV"}, "conduction offset": {"bar": "missed, with a mean error in a change of 0.70 eV, against a bar of 0.35 and 1.42 for predicting no change", "least_change_taken_as_resolved": "0.95 eV"}}}, "warnings": ["HSE06 can miss a magnet's gap by over 1 eV. It makes those of iron(III)'s and chromium(III)'s oxides too wide, and those of manganese(II)'s compounds too narrow.", "Nothing tests how far the two crystals would react in time, or whether this interface could be grown. Other faces, endings or oxygen contents can give very different values."], "caution": "Some of these results are doubtful; see the notes after them.", "substrate": {"formula": "LaCrO3", "space_group": "Pnma", "lattice_lengths_A": [5.47, 7.74, 5.513], "face": "(110)", "cells_in_the_ending": 1, "outer_planes_before_relaxing": "LaO, O₂ at 0.3 Å, Cr₂ at 1.4 Å, LaO₃ at 2.4 Å (the cut goes through a plane of LaO₃, and leaves it partly filled, with LaO)", "on_the_relaxed_bare_face": "each element's outermost atom lies at a depth of 0.0 Å for O, 0.0 Å for La and 1.1 Å for Cr", "space_group_note": "The group is that without the spins. The cell was relaxed in a magnetic order of lower symmetry.", "hse06_gap_eV": 4.41, "r2scan_rvv10_gap_without_spin_orbit_coupling_eV": 2.45, "spin_orbit_coupling_included": false, "bare_ionisation_energy_eV": 5.72, "bare_electron_affinity_eV": 1.32}, "film": {"formula": "BeO", "space_group": "P6_3mc", "lattice_lengths_A": [2.689, 2.689, 4.366], "face": "(0001)A", "cells_in_the_ending": 4, "outer_planes_before_relaxing": "O, Be₄ at 1.7 Å, O₄ at 2.2 Å", "on_the_relaxed_bare_face": "each element's outermost atom lies at a depth of 0.0 Å for O and 1.0 Å for Be", "note": "The lattice lengths are the unstrained crystal's, and the bare levels the strained film's.", "hse06_gap_eV": 9.59, "r2scan_rvv10_gap_without_spin_orbit_coupling_eV": 8.51, "spin_orbit_coupling_included": false, "bare_ionisation_energy_eV": 9.71, "bare_electron_affinity_eV": 0.12}, "fit": "8 cells of BeO(0001)A on 1 of LaCrO₃(110), with [11-20] along [001], in 52.2 Å² and 234 atoms; the film is strained by +2.5% and +1.8% in the plane and −0.6% along its normal", "values": {"valence_offset_eV": -4.65, "conduction_offset_eV": 0.54, "work_of_separation_J_per_m2": 2.86, "shortest_distance_across_A": 1.51, "interface_dipole_eV": -0.66, "alignment": "straddling (type I), with the lower conduction edge in LaCrO₃ and the higher valence edge in LaCrO₃"}, "standard_errors": {"work_of_separation_J_per_m2": 0.01, "valence_offset_eV": 0.11, "conduction_offset_eV": 0.11, "interface_dipole_eV": 0.13}, "definitions": {"valence_offset_eV": "The film's valence edge less the substrate's.", "conduction_offset_eV": "The film's conduction edge less the substrate's.", "work_of_separation_J_per_m2": "The energy to part the interface into two relaxed slabs, with the film still strained.", "shortest_distance_across_A": "The shortest distance between an atom of the substrate and one of the film.", "interface_dipole_eV": "How far joining raises the film's levels against the substrate's, from where a common vacuum level puts them.", "standard_errors": "Rough allowances for tied endings, a field in a slab, charge in r²SCAN's bands or a semimetal's gap on the k-mesh. They aren't statistical, and leave out the method's own error."}, "search": ["the learned potential PET-MAD, with D3's dispersion, relaxed 96 placings of 6 pairs of endings, and has a work of separation of 2.92 J/m² for this one", "LaCrO₃ ends, before relaxing and in one cell of its face, in LaO, O₂ at 0.3 Å, Cr₂ at 1.4 Å, LaO₃ at 2.4 Å (the cut goes through a plane of LaO₃, and leaves it partly filled, with LaO)", "BeO(0001)A is made neutral by a partly filled outer plane, and ends, before relaxing and in 4 cells of its face, in O, Be₄ at 1.7 Å, O₄ at 2.2 Å", "the potential has no spin, and was given Ga in place of Cr"], "other_endings": ["in the same DFT with LaCrO₃ ending in LaO₂, O at 0.4 Å, Cr₂ at 1.2 Å, LaO₃ at 2.2 Å (the cut goes through a plane of La₂O₅, and leaves it partly filled, with LaO₂), which ranks 0.08 J/m² behind: valence offset −4.80 eV, conduction offset +0.39 eV, dipole −0.87 eV and work of separation 2.83 J/m², with a bare ionisation energy of 5.79 eV for LaCrO₃ and Be–O nearest across (its joined cell's furthest atom, of Be, moved 0.80 Å; less sure, for a field in a slab, next to no gap in the joined cell, states deep in a bare slab's gap and a rearranged bare slab)", "in the same DFT with LaCrO₃ ending in LaO₂, O at 0.3 Å, Cr₂ at 1.2 Å, LaO₃ at 2.2 Å (the cut goes through a plane of La₂O₅, and leaves it partly filled, with LaO₂), which ranks 0.15 J/m² behind: valence offset −3.95 eV, conduction offset +1.24 eV, dipole +0.01 eV and work of separation 2.68 J/m², with a bare ionisation energy of 5.76 eV for LaCrO₃ and Be–O nearest across (its joined cell's furthest atom, of O, moved 2.13 Å; less sure, for a field in a slab, next to no gap in the joined cell, states deep in a bare slab's gap, a rearranged joined cell and a rearranged bare slab)", "another pair of endings ties with the first, in this ranking or in the potential's alone, so its values could have come first"], "bonding": "shortest distance across 1.51 Å (Be–O, the film's atom first); contacts within 1.17 times their covalent radii and 0.7 Å of both atoms' shortest: Be–O 5.7 per nm² at 1.51–1.53 Å, O–Cr 3.8 per nm² at 1.92–1.93 Å, O–La 11.5 per nm² at 2.47–3.16 Å, Be–La 3.8 per nm² at 2.85–3.23 Å", "magnetism": ["bulk LaCrO₃ is antiferromagnetic, with 2.7 µB on Cr, which came lowest from 4 collinear starts in VASP's r²SCAN before it was relaxed, by 28 meV for each magnetic atom; longer and non-collinear orders weren't tried, and the real crystal's may differ", "in our DFT code's spheres, which differ from VASP's, its magnetic atoms nearest the interface have 2.2 to 2.3 µB on Cr, against 2.1 to 2.2 µB on Cr at the bare face; inside the slab they have 2.3 µB on Cr", "LaCrO₃'s cells are counted as magnetic ones, and its slab's moments needn't cancel", "LaCrO₃'s edges leave out spin–orbit coupling", "with spins started as in the bulk, the joined cell has −5.8 µB, and its parts −6.0"], "moments_of_the_structures_atoms_bohr_magnetons": [-0.02, -0.02, -0.04, -0.03, -2.08, -2.14, 0.0, -0.01, -0.05, -0.02, -0.01, -0.01, -0.01, 0.03, 2.26, 2.27, 0.01, -0.0, -0.01, 0.0, 0.0, -0.02, -0.0, 0.01, -2.3, -2.29, 0.0, -0.0, -0.0, -0.0, 0.0, -0.0, 0.0, -0.0, 2.32, 2.32, 0.0, 0.0, -0.0, 0.0, 0.0, 0.0, -0.0, 0.0, -2.32, -2.32, -0.0, 0.0, -0.0, -0.0, -0.0, -0.0, 0.0, -0.0, 2.32, 2.32, 0.0, 0.0, 0.0, 0.0, -0.0, 0.0, -0.0, 0.0, -2.29, -2.28, 0.01, -0.0, -0.0, -0.0, 0.01, -0.0, 0.0, 0.0, 2.27, 2.25, -0.0, -0.0, -0.0, 0.01, -0.02, 0.01, -0.0, -0.02, -2.29, -2.2, -0.01, -0.03, -0.0, -0.01, -0.0, -0.0, -0.0, 0.0, 0.0, 0.0, 0.0, 0.0, 0.0, 0.0, 0.0, -0.0, 0.0, 0.0, 0.0, -0.0, 0.0, 0.0, 0.0, -0.0, -0.0, 0.0, 0.0, 0.0, 0.0, 0.0, 0.0, 0.0, 0.0, 0.0, 0.0, 0.0, 0.0, 0.0, 0.0, 0.0, 0.0, 0.0, 0.0, 0.0, 0.0, 0.0, 0.0, -0.0, -0.0, -0.0, -0.0, 0.0, 0.0, -0.0, -0.0, -0.0, -0.0, -0.0, -0.0, -0.0, 0.0, 0.0, 0.0, -0.0, -0.0, -0.0, 0.0, -0.0, -0.0, -0.0, 0.0, -0.0, -0.0, -0.0, -0.0, -0.01, -0.0, -0.0, -0.0, 0.0, 0.0, 0.0, 0.0, 0.0, 0.0, 0.0, 0.0, -0.0, 0.0, 0.0, 0.0, -0.0, 0.0, 0.0, 0.0, -0.0, 0.0, 0.0, -0.0, 0.0, 0.0, 0.0, 0.0, 0.0, 0.0, 0.0, 0.0, 0.0, 0.0, 0.0, 0.0, 0.0, 0.0, -0.0, 0.0, 0.0, 0.0, -0.0, -0.0, -0.0, -0.0, -0.0, 0.0, -0.0, -0.0, -0.0, -0.0, -0.0, -0.0, -0.0, -0.0, -0.0, -0.0, -0.0, -0.0, -0.0, -0.0, -0.0, 0.0, -0.0, -0.0, -0.0, 0.0, -0.0, -0.0, -0.0, -0.0, -0.01], "structure": {"cell_A": [[5.513, 0.0, 0.0], [0.0, 9.478, 0.0], [0.0, 0.0, 53.76]], "symbols": "O La O O Cr Cr O La O O O O La O Cr Cr O La O O O O La O Cr Cr O La O O O O La O Cr Cr O La O O O O La O Cr Cr O La O O O O La O Cr Cr O La O O O O La O Cr Cr O La O O O O La O Cr Cr O La O O O O La O Cr Cr O O La O O O O Be Be Be Be O O O O Be Be Be Be O O O O Be Be Be Be O O O O Be Be Be Be O O O O Be Be Be Be O O O O Be Be Be Be O O O O Be Be Be Be O O O O Be Be Be Be O O O O Be Be Be Be O O O O Be Be Be Be O O O O Be Be Be Be O O O O Be Be Be Be O O O O Be Be Be Be O O O O Be Be Be Be O O O O Be Be Be Be O O O O Be Be Be Be O O O O Be Be Be Be O O O O Be Be Be Be O", "substrate_atoms": 90, "positions_from_the_learned_potential_A": [[1.99, 3.79, 7.39], [2.89, 1.68, 7.26], [5.16, 1.88, 7.13], [1.85, 9.0, 7.21], [2.73, 7.96, 8.39], [0.34, 3.21, 8.19], [1.36, 2.03, 9.29], [0.16, 0.02, 9.22], [4.01, 6.8, 9.01], [0.27, 4.64, 9.41], [3.31, 9.47, 9.41], [1.34, 7.36, 9.49], [2.77, 4.7, 9.44], [4.04, 2.63, 9.48], [5.49, 6.31, 10.34], [2.79, 1.58, 10.53], [1.35, 0.51, 11.35], [2.74, 7.9, 11.57], [4.22, 5.3, 11.5], [2.37, 3.17, 11.59], [5.13, 7.87, 11.55], [1.46, 5.79, 11.64], [5.47, 3.14, 11.59], [4.09, 1.01, 11.85], [2.76, 4.73, 12.69], [0.0, 9.47, 12.69], [1.51, 8.52, 13.54], [0.03, 6.38, 13.72], [4.0, 3.63, 13.75], [0.38, 1.6, 13.78], [3.14, 6.29, 13.85], [1.25, 4.25, 13.87], [2.78, 1.51, 13.9], [4.27, 8.84, 14.08], [0.0, 3.15, 14.93], [2.76, 7.89, 14.93], [1.25, 6.94, 15.77], [2.73, 4.8, 15.95], [4.27, 2.05, 15.99], [2.37, 0.02, 16.01], [5.13, 4.71, 16.08], [1.51, 2.68, 16.1], [5.49, 9.41, 16.13], [4.0, 7.26, 16.32], [2.76, 1.58, 17.16], [0.0, 6.31, 17.16], [1.51, 5.37, 18.0], [0.03, 3.22, 18.19], [4.0, 0.47, 18.22], [0.38, 7.92, 18.24], [3.14, 3.13, 18.31], [1.25, 1.1, 18.34], [2.78, 7.83, 18.37], [4.27, 5.68, 18.55], [0.0, 9.47, 19.39], [2.76, 4.74, 19.39], [1.25, 3.79, 20.24], [2.73, 1.64, 20.42], [4.27, 8.37, 20.45], [2.37, 6.34, 20.48], [5.13, 1.55, 20.55], [1.51, 9.0, 20.57], [5.49, 6.25, 20.6], [4.0, 4.11, 20.78], [2.76, 7.9, 21.68], [5.49, 3.15, 21.66], [1.41, 2.1, 22.52], [0.05, 0.03, 22.75], [4.03, 6.83, 22.69], [0.34, 4.77, 22.67], [3.16, 0.0, 22.72], [1.25, 7.4, 22.79], [2.77, 4.69, 22.86], [4.16, 2.62, 22.91], [0.01, 6.33, 23.91], [2.81, 1.56, 23.77], [1.58, 0.4, 25.03], [2.8, 7.7, 25.13], [4.13, 5.3, 24.87], [2.42, 3.08, 24.91], [5.21, 7.95, 24.94], [1.49, 5.63, 24.9], [5.5, 3.37, 25.19], [4.3, 1.16, 25.0], [2.72, 4.82, 26.23], [5.36, 0.01, 26.0], [4.06, 3.71, 27.15], [0.35, 1.3, 27.27], [2.72, 1.7, 26.84], [3.86, 8.95, 27.15], [0.05, 7.86, 46.63], [4.18, 5.49, 46.63], [2.81, 7.86, 46.63], [4.18, 8.35, 46.13], [5.3, 6.42, 46.13], [1.43, 8.64, 46.24], [3.07, 6.42, 46.13], [4.18, 8.66, 44.56], [0.07, 6.26, 44.56], [1.43, 8.64, 44.51], [2.79, 6.26, 44.56], [1.43, 5.49, 44.02], [0.08, 7.87, 44.01], [4.18, 5.45, 44.01], [2.77, 7.87, 44.01], [1.43, 5.49, 42.38], [0.05, 7.86, 42.38], [4.18, 5.49, 42.38], [2.8, 7.86, 42.38], [4.18, 8.65, 41.86], [0.05, 6.28, 41.86], [1.43, 8.65, 41.86], [2.81, 6.28, 41.86], [4.18, 8.64, 40.21], [0.05, 6.27, 40.21], [1.43, 8.64, 40.21], [2.81, 6.27, 40.21], [1.43, 5.49, 39.69], [0.05, 7.86, 39.69], [4.18, 5.49, 39.69], [2.81, 7.86, 39.69], [1.43, 5.49, 38.04], [0.05, 7.86, 38.04], [4.18, 5.49, 38.04], [2.8, 7.86, 38.04], [4.18, 8.65, 37.52], [0.05, 6.28, 37.52], [1.43, 8.65, 37.52], [2.81, 6.28, 37.52], [4.18, 8.64, 35.87], [0.05, 6.27, 35.87], [1.43, 8.64, 35.87], [2.81, 6.27, 35.87], [1.43, 5.49, 35.35], [0.05, 7.86, 35.35], [4.18, 5.49, 35.35], [2.81, 7.86, 35.35], [1.43, 5.49, 33.7], [0.05, 7.86, 33.7], [4.18, 5.49, 33.7], [2.8, 7.86, 33.7], [4.18, 8.65, 33.18], [0.05, 6.28, 33.18], [1.43, 8.65, 33.18], [2.81, 6.28, 33.18], [4.19, 8.63, 31.53], [0.04, 6.28, 31.49], [1.41, 8.62, 31.51], [2.81, 6.27, 31.52], [1.44, 5.49, 30.98], [0.02, 7.84, 31.02], [4.16, 5.48, 30.97], [2.84, 7.82, 31.01], [1.41, 5.51, 29.34], [0.05, 7.87, 29.28], [4.19, 5.49, 29.3], [2.8, 7.88, 29.37], [4.08, 8.71, 28.66], [0.04, 6.26, 29.11], [1.43, 8.63, 29.22], [2.79, 6.32, 28.67], [2.75, 6.43, 27.16], [2.8, 3.12, 46.63], [1.43, 0.75, 46.63], [0.05, 3.12, 46.63], [1.43, 3.61, 46.13], [2.55, 1.68, 46.13], [4.18, 3.9, 46.24], [0.31, 1.68, 46.13], [1.43, 3.92, 44.56], [2.82, 1.52, 44.56], [4.18, 3.9, 44.51], [0.03, 1.52, 44.56], [4.18, 0.75, 44.02], [2.84, 3.13, 44.01], [1.43, 0.71, 44.01], [0.02, 3.13, 44.01], [4.18, 0.75, 42.38], [2.8, 3.12, 42.38], [1.43, 0.75, 42.38], [0.05, 3.12, 42.38], [1.43, 3.91, 41.86], [2.81, 1.54, 41.86], [4.18, 3.91, 41.86], [0.05, 1.54, 41.86], [1.43, 3.91, 40.21], [2.81, 1.54, 40.21], [4.18, 3.91, 40.21], [0.05, 1.54, 40.21], [4.18, 0.75, 39.69], [2.81, 3.12, 39.69], [1.43, 0.75, 39.69], [0.05, 3.12, 39.69], [4.18, 0.75, 38.04], [2.8, 3.12, 38.04], [1.43, 0.75, 38.04], [0.05, 3.12, 38.04], [1.43, 3.91, 37.52], [2.81, 1.54, 37.52], [4.18, 3.91, 37.52], [0.05, 1.54, 37.52], [1.43, 3.91, 35.87], [2.81, 1.54, 35.87], [4.18, 3.91, 35.87], [0.05, 1.54, 35.87], [4.18, 0.75, 35.35], [2.81, 3.12, 35.35], [1.43, 0.75, 35.35], [0.05, 3.12, 35.35], [4.18, 0.75, 33.7], [2.8, 3.12, 33.7], [1.43, 0.75, 33.7], [0.05, 3.12, 33.7], [1.43, 3.91, 33.18], [2.81, 1.54, 33.18], [4.18, 3.91, 33.18], [0.05, 1.54, 33.18], [1.42, 3.92, 31.53], [2.82, 1.53, 31.45], [4.19, 3.92, 31.52], [0.06, 1.54, 31.55], [4.28, 0.7, 31.04], [2.8, 3.26, 31.02], [1.37, 0.72, 31.1], [0.04, 3.14, 30.96], [4.2, 0.77, 29.41], [2.79, 3.11, 29.4], [1.47, 0.72, 29.46], [0.04, 3.1, 29.34], [1.36, 3.92, 28.72], [2.83, 1.55, 29.7], [4.2, 3.88, 28.69], [0.08, 1.54, 28.77], [1.4, 3.85, 27.19]], "relaxed_positions_A": [[1.99, 3.79, 7.39], [2.89, 1.68, 7.26], [5.16, 1.88, 7.13], [1.85, 9.0, 7.21], [2.73, 7.96, 8.39], [0.34, 3.21, 8.19], [1.36, 2.03, 9.29], [0.16, 0.02, 9.22], [4.01, 6.8, 9.01], [0.27, 4.64, 9.41], [3.31, 9.47, 9.41], [1.34, 7.36, 9.49], [2.77, 4.7, 9.44], [4.04, 2.63, 9.48], [5.49, 6.31, 10.34], [2.79, 1.58, 10.53], [1.35, 0.51, 11.35], [2.74, 7.9, 11.57], [4.22, 5.3, 11.5], [2.37, 3.17, 11.59], [5.13, 7.87, 11.55], [1.46, 5.79, 11.64], [5.47, 3.14, 11.59], [4.09, 1.01, 11.85], [2.76, 4.73, 12.69], [0.0, 9.47, 12.69], [1.51, 8.52, 13.54], [0.03, 6.38, 13.72], [4.0, 3.63, 13.75], [0.38, 1.6, 13.78], [3.14, 6.29, 13.85], [1.25, 4.25, 13.87], [2.78, 1.51, 13.9], [4.27, 8.84, 14.08], [0.0, 3.15, 14.93], [2.76, 7.89, 14.93], [1.25, 6.94, 15.77], [2.73, 4.8, 15.95], [4.27, 2.05, 15.99], [2.37, 0.02, 16.01], [5.13, 4.71, 16.08], [1.51, 2.68, 16.1], [5.49, 9.41, 16.13], [4.0, 7.26, 16.32], [2.76, 1.58, 17.16], [0.0, 6.31, 17.16], [1.51, 5.37, 18.0], [0.03, 3.22, 18.19], [4.0, 0.47, 18.22], [0.38, 7.92, 18.24], [3.14, 3.13, 18.31], [1.25, 1.1, 18.34], [2.78, 7.83, 18.37], [4.27, 5.68, 18.55], [0.0, 9.47, 19.39], [2.76, 4.74, 19.39], [1.25, 3.79, 20.24], [2.73, 1.64, 20.42], [4.27, 8.37, 20.45], [2.37, 6.34, 20.48], [5.13, 1.55, 20.55], [1.51, 9.0, 20.57], [5.49, 6.25, 20.6], [4.0, 4.11, 20.78], [2.76, 7.9, 21.63], [5.48, 3.14, 21.63], [1.41, 2.12, 22.55], [0.05, 0.03, 22.7], [4.01, 6.83, 22.67], [0.31, 4.75, 22.71], [3.17, -0.02, 22.74], [1.27, 7.38, 22.79], [2.75, 4.7, 22.81], [4.15, 2.6, 22.91], [-0.01, 6.34, 23.86], [2.81, 1.55, 23.79], [1.55, 0.44, 25.01], [2.8, 7.68, 25.04], [4.11, 5.35, 24.85], [2.45, 3.13, 24.93], [5.19, 7.96, 24.89], [1.45, 5.64, 24.92], [5.48, 3.43, 25.14], [4.32, 1.17, 25.04], [2.7, 4.78, 26.14], [5.37, -0.0, 25.99], [4.05, 3.72, 27.17], [0.33, 1.31, 27.31], [2.69, 1.7, 26.81], [3.84, 8.97, 27.14], [0.04, 7.86, 46.64], [4.18, 5.49, 46.64], [2.81, 7.86, 46.64], [4.18, 8.35, 46.14], [5.3, 6.43, 46.14], [1.43, 8.65, 46.25], [3.07, 6.42, 46.14], [4.18, 8.66, 44.57], [0.07, 6.27, 44.57], [1.43, 8.64, 44.52], [2.79, 6.26, 44.57], [1.43, 5.49, 44.03], [0.08, 7.88, 44.02], [4.18, 5.45, 44.02], [2.77, 7.87, 44.02], [1.43, 5.49, 42.39], [0.05, 7.86, 42.39], [4.18, 5.49, 42.39], [2.8, 7.86, 42.39], [4.18, 8.65, 41.87], [0.05, 6.28, 41.87], [1.43, 8.65, 41.87], [2.8, 6.28, 41.87], [4.18, 8.65, 40.22], [0.05, 6.28, 40.22], [1.43, 8.65, 40.22], [2.81, 6.28, 40.22], [1.43, 5.49, 39.7], [0.05, 7.86, 39.7], [4.18, 5.49, 39.7], [2.8, 7.86, 39.7], [1.43, 5.49, 38.05], [0.05, 7.86, 38.05], [4.18, 5.49, 38.05], [2.8, 7.86, 38.05], [4.18, 8.65, 37.53], [0.05, 6.28, 37.53], [1.43, 8.65, 37.53], [2.8, 6.28, 37.53], [4.18, 8.65, 35.88], [0.05, 6.28, 35.88], [1.43, 8.65, 35.88], [2.81, 6.28, 35.88], [1.43, 5.49, 35.36], [0.05, 7.86, 35.36], [4.18, 5.49, 35.36], [2.8, 7.86, 35.36], [1.43, 5.49, 33.71], [0.05, 7.86, 33.71], [4.18, 5.49, 33.71], [2.8, 7.86, 33.71], [4.18, 8.65, 33.19], [0.05, 6.28, 33.19], [1.43, 8.65, 33.19], [2.8, 6.28, 33.19], [4.19, 8.63, 31.55], [0.04, 6.28, 31.52], [1.41, 8.62, 31.55], [2.81, 6.27, 31.54], [1.43, 5.5, 30.99], [0.02, 7.84, 31.01], [4.16, 5.48, 30.97], [2.83, 7.83, 31.0], [1.4, 5.51, 29.37], [0.05, 7.87, 29.29], [4.19, 5.5, 29.33], [2.79, 7.89, 29.38], [4.06, 8.73, 28.63], [0.04, 6.26, 29.05], [1.44, 8.64, 29.16], [2.78, 6.31, 28.65], [2.74, 6.4, 27.16], [2.8, 3.12, 46.64], [1.43, 0.75, 46.64], [0.05, 3.12, 46.64], [1.43, 3.61, 46.14], [2.55, 1.69, 46.14], [4.18, 3.91, 46.25], [0.31, 1.69, 46.14], [1.43, 3.93, 44.57], [2.82, 1.53, 44.57], [4.18, 3.91, 44.52], [0.03, 1.53, 44.57], [4.18, 0.75, 44.03], [2.84, 3.14, 44.02], [1.43, 0.71, 44.02], [0.02, 3.14, 44.02], [4.18, 0.75, 42.39], [2.8, 3.12, 42.39], [1.43, 0.75, 42.39], [0.05, 3.12, 42.39], [1.43, 3.91, 41.87], [2.8, 1.54, 41.87], [4.18, 3.91, 41.87], [0.05, 1.54, 41.87], [1.43, 3.91, 40.22], [2.81, 1.54, 40.22], [4.18, 3.91, 40.22], [0.05, 1.54, 40.22], [4.18, 0.75, 39.7], [2.8, 3.12, 39.7], [1.43, 0.75, 39.7], [0.05, 3.12, 39.7], [4.18, 0.75, 38.05], [2.8, 3.12, 38.05], [1.43, 0.75, 38.05], [0.05, 3.12, 38.05], [1.43, 3.91, 37.53], [2.8, 1.54, 37.53], [4.18, 3.91, 37.53], [0.05, 1.54, 37.53], [1.43, 3.91, 35.88], [2.81, 1.54, 35.88], [4.18, 3.91, 35.88], [0.05, 1.54, 35.88], [4.18, 0.75, 35.36], [2.8, 3.12, 35.36], [1.43, 0.75, 35.36], [0.05, 3.12, 35.36], [4.18, 0.75, 33.71], [2.8, 3.12, 33.71], [1.43, 0.75, 33.71], [0.05, 3.12, 33.71], [1.43, 3.91, 33.19], [2.8, 1.54, 33.19], [4.18, 3.91, 33.19], [0.05, 1.54, 33.19], [1.41, 3.93, 31.56], [2.81, 1.54, 31.5], [4.18, 3.93, 31.55], [0.05, 1.54, 31.58], [4.27, 0.7, 31.05], [2.8, 3.25, 31.03], [1.37, 0.72, 31.11], [0.04, 3.14, 30.97], [4.19, 0.77, 29.44], [2.78, 3.11, 29.43], [1.47, 0.72, 29.49], [0.03, 3.11, 29.38], [1.35, 3.93, 28.71], [2.83, 1.56, 29.66], [4.2, 3.89, 28.68], [0.06, 1.56, 28.78], [1.38, 3.88, 27.21]], "largest_force_eV_per_A": 0.021}, "notes_on_the_results": {"warnings": ["The slab of LaCrO₃ carries a field, by which its levels are put 0.44 eV higher at the interface than in its middle. The values are less sure for that.", "Alone, the slab of LaCrO₃ has states deep in its gap, as a face that isn't fully reconstructed does. Its bare levels, the dipole and the work may therefore be far from a real surface's, and so may the line-up where the crystals hardly bond.", "The slab of BeO carries a field, by which its levels are put 0.24 eV higher at the interface than in its middle. The values are less sure for that.", "Alone, the slab of BeO has states deep in its gap, as a face that isn't fully reconstructed does. Its bare levels, the dipole and the work may therefore be far from a real surface's, and so may the line-up where the crystals hardly bond.", "The joined cell has next to no gap in r²SCAN, so the offsets depend on how the states there are filled.", "The joined cell has rearranged, moving an atom of O in BeO by 2.7 Å, and another search could end elsewhere.", "Alone, the slab of BeO has rearranged, moving an atom of O by 1.7 Å. Its bare levels are that slab's, and the work is measured against it."]}, "run_times": ["structure search with the learned potential PET-MAD and D3 (234 atoms): 1,075 s on 16 vCPUs (AMD EPYC).", "r²SCAN+rVV10 potentials and edges of a bulk crystal in our DFT code, 2 runs (4 to 20 atoms): 3 to 41 s each on 16 vCPUs (AMD EPYC, Intel Xeon).", "HSE06 band edges of a bulk crystal in our DFT code, 2 runs (4 to 20 atoms): 4 to 23 s each on 16 vCPUs (AMD EPYC).", "r²SCAN+rVV10 relaxation of a slab in our DFT code, 10 runs (90 to 234 atoms): 194 to 4,554 s each on 16 vCPUs (Intel Xeon).", "r²SCAN+rVV10 single point of a slab in our DFT code, 7 runs (90 to 234 atoms): 29 to 1,596 s each on 16 vCPUs (AMD EPYC, Intel Xeon)."]}